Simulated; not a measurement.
{"property": "how strain changes a point defect's energies", "host": "wurtzite ZnO", "formula": "ZnO", "defect": "a vacancy of Zn paired with an interstitial H", "symbol": "v_Zn–H_i", "method": "Plane-wave PAW DFT, in a supercell of 300 sites with one k-point at Γ, Gaussian smearing of 0.01 eV and no symmetry, at 0 K and without vibrations, dispersion or spin–orbit coupling. Each charge starts from its own lowest site, structure and spin, which a search of many sites, rebonded shapes and random moves had found in r²SCAN and HSE06, without strain and with an older build. HSE06 relaxed the atoms to 0.005 eV/Å without strain, and to 0.01 at each strain of the series. DD-r²SCAN, r²SCAN and HSEsol each moved the atoms again, without strain. Each method has its own lattice and elastic constants, and its cutoff's middle is 510 eV in HSE06, 570 eV in DD-r²SCAN, 570 eV in r²SCAN and 570 eV in HSEsol. DD-r²SCAN is a dielectric-dependent global hybrid on r²SCAN, whose 23.1% of exact exchange is the inverse of r²SCAN's optical permittivity. Each relaxed cell was searched for lower electronic states, with an open shell's net spin held. A strained one starts from the unstrained structure and magnetic order, so another form may come lower under strain. Dipoles come from the stress less the perfect supercell's, averaged over the defect's own symmetry. Charged formation energies have Kumagai and Oba's correction, with r²SCAN's static permittivity and its slope in the strain. Their dipoles take the band edge's own slope, in place of the program's estimated offset.", "known_error": "Against measurements, and as a share of their mean size, HSE06 missed the volumes of 12 dopants in Si, Ge, GaAs and diamond by 20% on average, the pressure shifts of 16 levels in Si, Ge, GaAs and InP by 19%, and the traceless dipoles of 6 defects in Si and diamond by 26%, with every clear sign right. Most of those levels' shifts are largely the band's own. No other host was checked, and so no oxide or nitride.", "definitions": "Strain and stress are positive in tension. The conventional cell's a lies along x and its b in the plane of x and y, and tensors are listed as xx, yy, zz, yz, xz and xy. The elastic dipole is minus the formation energy's slope in the strain, with the atoms' chemical potentials fixed. The relaxation volume is that energy's slope in the pressure, where 1 Å³ is 6.24 meV/GPa. It's the crystal's change of volume at a fixed number of sites. An atom's listed neighbours are only its nearest, and may leave out bonds that are over about a tenth longer. So these volumes and the series leave out the new site that a vacancy's atom may take elsewhere, which its formation volume and enthalpy would include. A charged defect's values depend on where its electrons go, and have the Fermi level tied to the valence band's top unless they name the conduction band. Where a strain splits either edge, dipoles and slopes take its mean, while the series takes the highest valence state and the lowest conduction one. Under biaxial strain the crystal is a film on the named plane with a free face, and under uniaxial stress a bar along the named direction with free sides, both by linear elasticity. Slopes are for the printed orientation under each equivalent plane or direction. The series takes at each sign the one that lowers the energy most, as if the defect could turn. Each charge is oriented and turned by itself, so the difference of two charges' printed slopes needn't be a level's. The values hold only for the printed form and its copies under the host's symmetry. Any form on an unlike site or along an unlike bond (basal instead of along c, or the reverse) wasn't strained, though it can lie close in energy and have slopes of the other sign.", "notes": ["r²SCAN has no value for the charge +1, since a carrier spread over the supercell.", "r²SCAN has no value for the charge 0, since its spin was shared out differently."], "host_crystal": {"space_group": "P6_3mc", "a_b_c_Å": {"HSE06": [3.249, 3.249, 5.221], "DD-r²SCAN": [3.226, 3.226, 5.176], "r²SCAN": [3.236, 3.236, 5.211], "HSEsol": [3.215, 3.215, 5.167]}, "volume_per_atom_Å3": {"HSE06": 11.94, "DD-r²SCAN": 11.66, "r²SCAN": 11.81, "HSEsol": 11.57}, "bulk_modulus_GPa": {"HSE06": 145, "DD-r²SCAN": 158, "r²SCAN": 150, "HSEsol": 158}, "elastic_constants_in_HSE06_GPa": {"C11": 213, "C12": 121, "C13": 105, "C33": 219, "C44": 43, "C66": 46}, "band_gap_eV": {"HSE06": 2.52, "DD-r²SCAN": 3.41, "r²SCAN": 1.26, "HSEsol": 2.48}, "gap_under_pressure_meV_per_GPa": {"HSE06": 16.1, "DD-r²SCAN": 15.4, "r²SCAN": 10.3, "HSEsol": 14.6}, "dipole_to_add_per_unit_charge_for_the_conduction_band_in_HSE06_eV": [1.6, 1.6, 3.6, 0.0, 0.0, 0.0]}, "states": [{"charge": 1, "net_spin_μB": 2, "structure_in_HSE06": {"point_group_within_0.04_Å": "m", "in_words": "One H lies between the sites, with 1 O at 0.97 Å. A site of Zn, which in the perfect crystal has 4 neighbours at a mean 1.98 Å, is empty, with 2 O at 1.93 to 1.98 Å and 2 O at 2.25 Å from its middle. The largest moments, in μB, are 0.82 on O and 0.82 on O.", "nearest_atoms_Å": ["H -0.45 -0.26 -0.06", "O -1.19 -0.68 -0.53", "O 0.42 0.25 1.98", "O 0.45 2.40 -0.66", "O 2.30 -0.81 -0.66"]}, "Bader_charges_and_volumes_in_HSE06": "H +0.61 e and 2.6 Å³; the perfect host's O -1.31 e and 13.4 Å³; the perfect host's Zn +1.31 e and 10.4 Å³", "elastic_dipole_eV": {"HSE06": [6.7, 6.6, 3.9, -0.4, -0.7, 0.1], "DD-r²SCAN": [6.8, 6.7, 3.8, -0.4, -0.7, 0.1], "HSEsol": [5.3, 5.2, 2.1, -0.4, -0.7, 0.1]}, "relaxation_volume_Å3": {"HSE06": 6.3, "DD-r²SCAN": 5.8, "HSEsol": 4.2}, "relaxation_volume_with_the_Fermi_level_at_the_conduction_band_Å3": {"HSE06": 8.8, "DD-r²SCAN": 8.2, "HSEsol": 6.5}, "slopes_of_the_formation_energy": {"meV_per_%_of_biaxial_strain": {"(0 0 1)": {"HSE06": -96, "DD-r²SCAN": -96, "HSEsol": -83}}, "meV_per_%_of_strain_under_uniaxial_stress": {"[1 0 0], [1 1 0]": {"HSE06": -28, "DD-r²SCAN": -27, "HSEsol": -24}, "[0 1 0]": {"HSE06": -25, "DD-r²SCAN": -24, "HSEsol": -21}}}}, {"charge": 0, "net_spin_μB": 1, "structure_in_HSE06": {"point_group_within_0.04_Å": "1", "in_words": "One H lies between the sites, with 1 O at 0.97 Å. A site of Zn, which in the perfect crystal has 4 neighbours at a mean 1.98 Å, is empty, with 3 O at 1.98 to 2.06 Å and 1 O at 2.27 Å from its middle. The largest moments, in μB, are 0.81 on O.", "nearest_atoms_Å": ["H -0.45 0.20 -0.13", "O -1.18 0.72 -0.49", "O 0.44 -2.12 -0.54", "O 0.43 -0.15 2.19", "O 2.31 0.88 -0.59"]}, "Bader_charges_and_volumes_in_HSE06": "H +0.62 e and 2.5 Å³", "elastic_dipole_eV": {"HSE06": [2.8, 1.5, 2.2, 0.5, -0.4, 0.2], "DD-r²SCAN": [2.4, 1.0, 1.6, 0.5, -0.4, 0.2], "HSEsol": [1.5, 0.1, 0.8, 0.6, -0.4, 0.2]}, "relaxation_volume_Å3": {"HSE06": 2.4, "DD-r²SCAN": 1.7, "HSEsol": 0.8}, "slopes_of_the_formation_energy": {"meV_per_%_of_biaxial_strain": {"(0 0 1)": {"HSE06": -22, "DD-r²SCAN": -17, "HSEsol": -8}}, "meV_per_%_of_strain_under_uniaxial_stress": {"[1 0 0]": {"HSE06": -15, "DD-r²SCAN": -15, "HSEsol": -13}, "[1 1 0]": {"HSE06": -4, "DD-r²SCAN": -2, "HSEsol": 1}, "[0 1 0]": {"HSE06": 1, "DD-r²SCAN": 4, "HSEsol": 6}}}}, {"charge": -1, "net_spin_μB": 0, "structure_in_HSE06": {"point_group_within_0.1_Å": "m", "in_words": "One H lies between the sites, with 1 O at 0.97 Å. A site of Zn, which in the perfect crystal has 4 neighbours at a mean 1.98 Å, is empty, with 4 O at 1.96 to 2.16 Å from its middle.", "nearest_atoms_Å": ["H -0.41 0.23 -0.16", "O -1.21 0.70 -0.47", "O 0.38 -2.23 -0.52", "O 2.12 0.79 -0.52", "O 0.37 -0.21 2.32"]}, "Bader_charges_and_volumes_in_HSE06": "H +0.63 e and 2.4 Å³", "elastic_dipole_eV": {"HSE06": [-0.5, 0.0, 0.7, 0.3, -0.4, 0.4], "DD-r²SCAN": [-1.4, -0.9, -0.3, 0.3, -0.4, 0.4], "r²SCAN": [-2.3, -1.9, -1.2, 0.3, -0.5, 0.4], "HSEsol": [-1.6, -1.1, -0.4, 0.3, -0.5, 0.4]}, "relaxation_volume_Å3": {"HSE06": 0.1, "DD-r²SCAN": -0.8, "r²SCAN": -1.9, "HSEsol": -1.1}, "relaxation_volume_with_the_Fermi_level_at_the_conduction_band_Å3": {"HSE06": -2.5, "DD-r²SCAN": -3.3, "r²SCAN": -3.6, "HSEsol": -3.4}, "slopes_of_the_formation_energy": {"meV_per_%_of_biaxial_strain": {"(0 0 1)": {"HSE06": 12, "DD-r²SCAN": 19, "r²SCAN": 30, "HSEsol": 23}}, "meV_per_%_of_strain_under_uniaxial_stress": {"[1 0 0], [0 1 0]": {"HSE06": 7, "DD-r²SCAN": 9, "r²SCAN": 11, "HSEsol": 10}, "[1 1 0]": {"HSE06": -4, "DD-r²SCAN": -2, "r²SCAN": 1, "HSEsol": -1}}}}], "levels": [{"transition": "(+1/0)", "above_the_valence_band_eV": {"HSE06": 0.27, "DD-r²SCAN": 0.72, "HSEsol": 0.14}, "growth_of_its_distance_from_the_valence_band_meV_per_GPa": {"HSE06": -24, "DD-r²SCAN": -25, "HSEsol": -21}, "growth_of_its_distance_from_the_conduction_band_meV_per_GPa": {"HSE06": 40, "DD-r²SCAN": 41, "HSEsol": 36}}, {"transition": "(0/-1)", "above_the_valence_band_eV": {"HSE06": 0.7, "DD-r²SCAN": 1.16, "HSEsol": 0.58}, "growth_of_its_distance_from_the_valence_band_meV_per_GPa": {"HSE06": -14, "DD-r²SCAN": -16, "HSEsol": -12}, "growth_of_its_distance_from_the_conduction_band_meV_per_GPa": {"HSE06": 31, "DD-r²SCAN": 31, "HSEsol": 26}}], "agreement_of_the_methods": "Each of the defect's volumes and slopes has 3 to 4 methods. Of the 16 that aren't close to zero, they differ on the sign of 1 (the volume of the charge -1), and their range is a median 26% of the largest size. They agree on the order of the charges' volumes.", "series_in_HSE06": {"hydrostatic_pressure": {"volume_change_%": [-1.5, 0.0, 1.5], "pressure_GPa": [2.25, 0.0, -2.1], "band_gap_eV": [2.559, 2.524, 2.489], "charge_+1": {"change_in_formation_energy_meV": [73, 0, -94], "the_same_at_the_conduction_band_meV": [108, 0, -129], "mean_distance_from_H_to_its_1_nearest_O_Å": [0.974, 0.971, 0.97], "mean_distance_from_an_empty_site_of_Zn_to_its_neighbours_Å": [2.056, 2.104, 2.151]}, "charge_0": {"change_in_formation_energy_meV": [21, 0, -43], "mean_distance_from_H_to_its_1_nearest_O_Å": [0.974, 0.972, 0.971], "mean_distance_from_an_empty_site_of_Zn_to_its_neighbours_Å": [2.039, 2.086, 2.132]}, "charge_-1": {"change_in_formation_energy_meV": [-10, 0, -11], "mean_distance_from_H_to_its_1_nearest_O_Å": [0.976, 0.974, 0.973], "mean_distance_from_an_empty_site_of_Zn_to_its_neighbours_Å": [2.039, 2.087, 2.135]}, "(+1/0)_above_the_valence_band_eV": [0.22, 0.272, 0.323], "(0/-1)_above_the_valence_band_eV": [0.664, 0.695, 0.727]}, "biaxial_strain_on_(0 0 1)": {"strain_%": [-2.0, -1.0, 0.0, 1.0, 2.0], "stress_GPa": [-4.88, -2.39, 0.0, 2.27, 4.43], "volume_change_per_unit_strain": 1.04, "band_gap_eV": [2.508, 2.519, 2.524, 2.523, 2.516], "rise_of_the_valence_top_beyond_its_mean_slope_meV": [2, 1, 0, 1, 3], "charge_+1": {"change_in_formation_energy_meV": [151, 86, 0, -104, -225], "the_same_at_the_conduction_band_meV": [135, 81, 0, -105, -233], "mean_distance_from_H_to_its_1_nearest_O_Å": [0.972, 0.972, 0.971, 0.971, 0.971], "mean_distance_from_an_empty_site_of_Zn_to_its_neighbours_Å": [2.041, 2.073, 2.104, 2.138, 2.171]}, "charge_0": {"change_in_formation_energy_meV": [-10, 9, 0, -33, -89], "mean_distance_from_H_to_its_1_nearest_O_Å": [0.975, 0.974, 0.972, 0.971, 0.971], "mean_distance_from_an_empty_site_of_Zn_to_its_neighbours_Å": [2.017, 2.05, 2.086, 2.122, 2.159]}, "charge_-1": {"change_in_formation_energy_meV": [-74, -24, 0, 0, -23], "mean_distance_from_H_to_its_1_nearest_O_Å": [0.977, 0.976, 0.974, 0.973, 0.972], "mean_distance_from_an_empty_site_of_Zn_to_its_neighbours_Å": [2.017, 2.051, 2.087, 2.125, 2.164]}, "(+1/0)_above_the_valence_band_eV": [0.111, 0.194, 0.272, 0.343, 0.408], "(0/-1)_above_the_valence_band_eV": [0.631, 0.662, 0.695, 0.729, 0.761]}, "uniaxial_stress_along_[1 0 0]_unless_another_is_named": {"strain_%": [-1.0, 0.0, 1.0], "stress_GPa": [-1.33, 0.0, 1.3], "volume_change_per_unit_strain": 0.29, "band_gap_eV": [2.506, 2.524, 2.507], "rise_of_the_valence_top_beyond_its_mean_slope_meV": [17, 0, 16], "charge_+1": {"direction": ["[0 1 0]", null, "[1 0 0]"], "change_in_formation_energy_meV": [40, 0, -14], "the_same_at_the_conduction_band_meV": [21, 0, -31], "mean_distance_from_H_to_its_1_nearest_O_Å": [0.971, 0.971, 0.971], "mean_distance_from_an_empty_site_of_Zn_to_its_neighbours_Å": [2.095, 2.104, 2.114]}, "charge_0": {"direction": ["[0 1 0]", null, "[1 0 0]"], "change_in_formation_energy_meV": [-5, 0, -18], "mean_distance_from_H_to_its_1_nearest_O_Å": [0.973, 0.972, 0.972], "mean_distance_from_an_empty_site_of_Zn_to_its_neighbours_Å": [2.077, 2.086, 2.098]}, "charge_-1": {"direction": ["[1 0 0]", null, "[1 1 0]"], "change_in_formation_energy_meV": [-27, 0, -22], "mean_distance_from_H_to_its_1_nearest_O_Å": [0.975, 0.974, 0.974], "mean_distance_from_an_empty_site_of_Zn_to_its_neighbours_Å": [2.075, 2.087, 2.094]}, "(+1/0)_above_the_valence_band_eV": [0.227, 0.272, 0.268], "(0/-1)_above_the_valence_band_eV": [0.673, 0.695, 0.691]}}, "run_times": ["HSE06 relaxation and search for lower states of the perfect supercell, in the DFT code (300 atoms): 42 s on one H200.", "HSE06 relaxation and search for lower states, in the DFT code (300 atoms): 66 s on one H100.", "HSE06 relaxations and searches for lower states under strain of the perfect supercell, in the DFT code, 5 runs (300 atoms): 83 to 149 s each on one H200.", "HSE06 relaxations and searches for lower states under strain, in the DFT code, 2 runs (300 atoms): 339 to 383 s each on one H200.", "HSE06 relaxation and search for lower states, in the DFT code, 2 runs (300 atoms): 56 to 61 s each on one H200.", "HSE06 relaxations and searches for lower states under strain, in the DFT code (300 atoms): 405 s on one H100.", "DD-r²SCAN relaxation and search for lower states of the perfect supercell, in the DFT code (300 atoms): 66 s on one H200.", "DD-r²SCAN relaxation and search for lower states, in the DFT code, 3 runs (300 atoms): 68 to 108 s each on one H200.", "r²SCAN relaxation and search for lower states of the perfect supercell, in the DFT code (300 atoms): 86 s on 32 vCPUs (AMD EPYC).", "r²SCAN relaxation and search for lower states, in the DFT code, 3 runs (300 atoms): 114 to 287 s each on 32 vCPUs (AMD EPYC).", "HSEsol relaxation and search for lower states of the perfect supercell, in the DFT code (300 atoms): 69 s on one H100.", "HSEsol relaxation and search for lower states, in the DFT code, 2 runs (300 atoms): 68 to 87 s each on one H200.", "HSEsol relaxation and search for lower states, in the DFT code (300 atoms): 86 s on one H100."]}